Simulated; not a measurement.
{"formula": "Ba4AlNbO8", "space_group": "P2_1/c", "property": "orbital make-up of the electronic states", "method": {"name": "r²SCAN, with Löwdin's projections of the states", "program": "our DFT code", "known_error": "In our tests on 61 crystals, our DFT code and VASP agreed within 0.05 eV on a centre and 1 point on a share nine times in ten, but another choice of orbitals often changes a share by 10 to 60% of itself, and typically moves a centre by 0.1 eV, or by 0.3 for an early metal's d and 0.7 for a metal's p."}, "notes": ["Our DFT code projects the states on free atoms' orbitals, made orthogonal by Löwdin's method, and our own script averages over energy, so counts and shares are approximate.", "A shell's centre is the mean energy of the middle 80% of its filled states, over all its element's atoms, and its marks are the means around their 10% and 90% points. Its count includes its share of the bonds, so a formally empty shell has one too.", "What a shell has below the lowest energy that is counted, as in the 2s bands of N, O and F, is left out, so its count can be short.", "Energies are from the valence-band top, and states are counted down to −12 eV, or −17 for Ba 5p. A shell may have gaps between its marks, so its centre is a mean and needn't be a level. Weight in a distant band can pull a mark far out, and the centre too.", "The shares of the highest filled and the lowest empty state are means over any states that are degenerate with them. Those within 0.3 eV can differ, since a flatter band nearby can outweigh that state.", "The rest of the states lies in shells that aren't named, such as most elements' outer s, or in no orbital, as between the atoms. Most metals' empty p shells aren't projected on, so their neighbours' counts and shares take in part of that weight.", "The empty d shell of Ba is projected on for the shares, and not for the counts.", "The d shell of Ba is wide enough to take in part of the neighbours' states, so its weight in the filled states can be too high.", "These states are calculated without spin–orbit coupling, which would split Ba 5p.", "The remaining notes are on the crystal's structure and ground state.", "In a wide-gap oxide of Ti, V, Nb, Ta, Mo or W, the gap in r²SCAN is typically 0 to 15% below the measured edge of absorption, by our tests."], "values": {"filled_shells": {"Ba 5p": {"electrons_per_atom": 5.9, "centre_eV": -10.6, "lower_mark_eV": -11.1, "upper_mark_eV": -9.4}, "Al 3p": {"electrons_per_atom": 0.8, "centre_eV": -2.25, "lower_mark_eV": -6.5, "upper_mark_eV": -1.1}, "Nb 4d": {"electrons_per_atom": 2.6, "centre_eV": -3.3, "lower_mark_eV": -4.6, "upper_mark_eV": -2.5}, "O 2p": {"electrons_per_atom": 5.2, "centre_eV": -1.58, "lower_mark_eV": -3.6, "upper_mark_eV": -0.3}}, "shares_within_0.3_eV_of_the_valence_band_top_percent": {"O 2p": 92, "Ba 5d": 4, "the rest": 4}, "shares_within_0.3_eV_of_the_conduction_band_bottom_percent": {"Nb 4d": 67, "O 2p": 19, "Ba 5d": 10, "the rest": 4}, "shares_of_the_highest_filled_state_percent": {"O 2p": 93, "Ba 5d": 3, "the rest": 4}, "shares_of_the_lowest_empty_state_percent": {"Nb 4d": 68, "O 2p": 16, "Ba 5d": 11, "the rest": 5}}, "structure": {"cell": {"a": 7.49, "b": 6.034, "c": 20.695, "beta": 98.15}, "sites": [["Ba", "4e", 0.0146, 0.2458, 0.3636], ["Ba", "4e", 0.2074, 0.2244, 0.0462], ["Ba", "4e", 0.3541, 0.7256, 0.2883], ["Ba", "4e", 0.4665, 0.7405, 0.0946], ["Al", "4e", 0.2296, 0.7201, 0.9392], ["Nb", "4e", 0.1556, 0.2404, 0.2111], ["O", "4e", 0.0021, 0.5068, 0.2491], ["O", "4e", 0.0523, 0.7381, 0.3707], ["O", "4e", 0.1536, 0.6952, 0.5128], ["O", "4e", 0.2633, 0.0679, 0.4449], ["O", "4e", 0.2772, 0.0287, 0.6687], ["O", "4e", 0.2833, 0.0105, 0.175], ["O", "4e", 0.3136, 0.2412, 0.7917], ["O", "4e", 0.4241, 0.6487, 0.4196]], "relaxed_in": "r²SCAN", "starting_structure": "a guess, made by putting other elements into another crystal's structure, and relaxing or resizing it with learned potentials"}, "ground_state": {"method": "r²SCAN", "program": "our DFT code", "energy_above_hull_meV_per_atom": 0, "magnetic_order": "none"}, "notes_on_the_results": {"notes": ["The highest energy at which Ba 5p holds most of the states is −9.93 eV, and the next band begins 5.60 eV above that."]}, "run_times": {"this_property": ["Our DFT code, r²SCAN single point with density of states, 2 runs (56 atoms, 48 k-points, 216-point k-mesh for the density of states): 4.6 to 5.1 min each on 16 vCPUs (AMD EPYC).", "Of these, the runs added for the analysis of the shells (methods run: r²SCAN) used 73 vCPU-minutes.", "Of these, the runs added for the analysis of the band edges (methods run: r²SCAN) used 82 vCPU-minutes.", "A calculation may also rest on runs that weren't added for it."]}}